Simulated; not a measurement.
{"formula": "SrGaSbO", "space_group": "P6_3mc", "property": "infrared spectrum", "method": {"name": "r²SCAN, from the harmonic vibrations at Γ and the Born charges", "program": "dft", "known_error": "In our tests of r²SCAN on 200 measured infrared and Raman lines of 41 crystals, half of the frequencies were within 1.6% and nine in ten within 7%, soft ones worst, but no intensity was compared with a measurement."}, "notes": ["By symmetry, the optical modes are 4E2, seen in Raman spectra alone; 3A1 + 3E1, seen in both Raman and infrared spectra; and 4B1, seen in neither.", "Only a few kinds of bond are examined in naming a mode's motion, so it may also stretch others.", "The lines are at their harmonic, transverse frequencies. Stability away from Γ wasn't calculated. Intensities are areas, averaged over directions and for a mole of the formula as it's written. A relative one has the largest as 100, and is null where symmetry forbids the line. Brackets give the direction of the field that is absorbed. Only the main shares of the kinetic energy are given.", "The values leave out spin–orbit coupling.", "The remaining notes are on the crystal's structure and ground state.", "The gap in r²SCAN is typically 20 to 30% too narrow, by our tests.", "With spin–orbit coupling a gap in r²SCAN is usually too narrow, so it needn't be nearer the real one than the gap without."], "caution": "Some of these results are doubtful; see the notes after them.", "values": {"infrared_active_lines": 6, "strongest_line_cm-1": 282, "its_intensity_km_per_mol": 858, "total_intensity_km_per_mol": 1904, "highest_polar_longitudinal_frequency_cm-1": 619, "lines": [{"frequency_cm-1": 44, "symmetry": "E2", "relative_intensity": null, "raman_active": true, "kinetic_energy": "Sb 46%, Ga 27%, Sr 23%"}, {"frequency_cm-1": 76, "symmetry": "E2", "relative_intensity": null, "raman_active": true, "kinetic_energy": "Sr 68%, Sb 22%"}, {"frequency_cm-1": 79, "symmetry": "B1", "relative_intensity": null, "raman_active": false, "kinetic_energy": "Sb 50%, Ga 30%"}, {"frequency_cm-1": 88, "symmetry": "E1 (⊥ c)", "relative_intensity": 4, "raman_active": true, "kinetic_energy": "Sr 62%, Sb 27%"}, {"frequency_cm-1": 129, "symmetry": "A1 (∥ c)", "relative_intensity": 14, "raman_active": true, "kinetic_energy": "Sr 67%, Sb 30%"}, {"frequency_cm-1": 136, "symmetry": "B1", "relative_intensity": null, "raman_active": false, "kinetic_energy": "Sr 71%, Sb 28%"}, {"frequency_cm-1": 196, "symmetry": "A1 (∥ c)", "relative_intensity": 1, "raman_active": true, "kinetic_energy": "Ga 58%, Sb 29%", "motion": "shifts GaO groups"}, {"frequency_cm-1": 204, "symmetry": "B1", "relative_intensity": null, "raman_active": false, "kinetic_energy": "Ga 56%, Sb 22%", "motion": "shifts GaO groups"}, {"frequency_cm-1": 205, "symmetry": "E2", "relative_intensity": null, "raman_active": true, "kinetic_energy": "Ga 65%, Sb 32%", "motion": "shifts GaO groups"}, {"frequency_cm-1": 206, "symmetry": "E1 (⊥ c)", "relative_intensity": 22, "raman_active": true, "kinetic_energy": "Ga 66%, Sb 32%", "motion": "shifts GaO groups"}, {"frequency_cm-1": 282, "symmetry": "E1 (⊥ c)", "relative_intensity": 100, "raman_active": true, "kinetic_energy": "O 90%", "motion": "turns GaO groups"}, {"frequency_cm-1": 287, "symmetry": "E2", "relative_intensity": null, "raman_active": true, "kinetic_energy": "O 90%", "motion": "turns GaO groups"}, {"frequency_cm-1": 555, "symmetry": "A1 (∥ c)", "relative_intensity": 80, "raman_active": true, "kinetic_energy": "O 84%, Ga 16%", "motion": "stretches Ga–O"}, {"frequency_cm-1": 619, "symmetry": "B1", "relative_intensity": null, "raman_active": false, "kinetic_energy": "O 86%", "motion": "stretches Ga–O"}]}, "structure": {"cell": {"a": 4.216, "c": 12.336}, "sites": [["Sr", "2b", "1/3", "2/3", 0], ["Ga", "2a", 0, 0, 0.2012], ["Sb", "2b", "1/3", "2/3", 0.2857], ["O", "2a", 0, 0, 0.0501]], "relaxed_in": "r²SCAN", "starting_structure": "a guess, made by putting other elements into another crystal's structure, and relaxing or resizing it with learned potentials"}, "ground_state": {"method": "r²SCAN", "program": "dft", "energy_above_hull_meV_per_atom": 7, "magnetic_order": "none"}, "notes_on_the_results": {"notes": ["The second strongest line, at 555 cm⁻¹, is 80% as strong as the strongest, so a small error could make them change places.", "The Born charges, as means over directions and each element's atoms, are 2.58 for Sr, 2.28 for Ga, −2.21 for Sb and −2.65 for O. A line's dipole needn't follow from the mean Born charges, since their principal values run from 1.63 to 2.60 for Ga, from −2.69 to −1.27 for Sb and from −3.33 to −2.31 for O.", "The remaining notes are on the crystal's structure and ground state.", "The crystal lies 7 meV per atom above another structure of this formula, one from our own calculations in space group R3m."]}, "run_times": {"this_property": ["r²SCAN DFPT Γ-point phonons, permittivity and Born charges with their ground state (8 atoms, 147 k-points, 720-point k-mesh for the density and further k-points of its own for the field's response): 2.0 min on 16 vCPUs (Intel Xeon)."]}}